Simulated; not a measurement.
{"property": "segregation of a dopant, solute or vacancy to a planar fault", "host": "InAs", "host_structure": "zinc-blende", "fault": "intrinsic stacking fault on (1 1 1)", "guest": "Cd on a site of In, at a charge of −1", "series": ["Guests on sites of In at the intrinsic stacking fault on (1 1 1) in zinc-blende InAs"], "definition": "A segregation energy is that of the cell with the guest at a site, less that with it at the reference, 13.7 Å from the fault's middle. A negative one means that the fault binds the guest. The cell has a uniform background of opposite charge, and no free carriers. The record is for this charge alone, which needn't be the stable one. The fault is polar: in r²SCAN an electron's potential energy steps by +0.029 eV across it, as the height rises towards the cation face. So a negative guest lies 0.029 eV higher anywhere above the fault, until free carriers screen the step. Its energies are shifted to count from the crystal on the other side, with the repeated cell's own field taken out. Every method takes r²SCAN's step, so they agree more than they otherwise would. ", "method": "r²SCAN in VASP 6.6.1, with plane waves and PAW, in a fixed periodic cell of 192 sites, in which the faults lie 28 Å apart and the guest 15.0 Å from its images. The learned potential PET-MAD, which knows no charge, relaxed 20 starts, with the guest or its neighbours pushed off each site. r²SCAN relaxed every atom, from each ideal site, shaken and without symmetry. It took the PAW files As, In and Cd, and our own optimiser moved the atoms. Any Bader charges are critic2's, on VASP's grid, and any moments are within the PAW spheres. The plane waves had a cutoff of 350 eV, with Gaussian smearing of 0.01 eV, and energies are taken to zero width. The k-mesh was 2×2×1, shifted off Γ. Each final structure was run with and without spin, unless it had closed shells and a gap of over 0.4 eV, and the lower state kept. HSE06 and PBEsol repeated the main sites as single points on r²SCAN's structures, at 350 and 350 eV. The structures were scaled by 0.999 for PBEsol, which brings the pure host to that functional's own volume. HSE06 began from r²SCAN's spin, at the one k-point (¼, ¼, ¼) and with a coarser grid for the orbitals, and its energies add r²SCAN's change from those to its own mesh and grid. There is no spin–orbit coupling, and no vibration or temperature. Neighbours are listed out to 3.24 Å, or to 1.22 times the nearest one's distance if that is more. The clean fault's and the perfect crystal's values are from smaller cells, with their own meshes and cutoffs. VASP's warning BRMIX is harmless where it comes from starting a charged cell with neutral atoms' densities.", "known_errors": "No segregation energy has been checked against a measurement. Wider or longer cells moved ten guests' energies by 0.003 eV (3%) on average, and at most by 0.019. A search with about three times the starts, and harder shakes, changed one of 32 cases drawn at random by over 0.01 eV: an interstitial H, by 0.08. None of those guests had a lone pair. Any checks and tests that are quoted were made in another program, our DFT code, on like cells. On 33 cases in semiconductors, the two programs' segregation energies differed on average by 0.005 eV (2%) in r²SCAN and 0.004 (2%) in HSE06, and at most by 0.04 of 1.5 eV.", "segregation_energy_on_the_site_nearest_the_fault's_middle_eV": {"r2SCAN": 0.022, "HSE06": 0.019, "PBEsol": 0.025}, "agreement": "The methods agree on the sign. They span 0.006, or 27% of their mean size.", "lowest_site_near_the_fault": {"height_ang": -3.11, "segregation_energy_eV": {"r2SCAN": 0.003, "HSE06": 0.0, "PBEsol": 0.006}}, "sites": [{"height_ang": 0.44, "segregation_energy_eV": {"r2SCAN": 0.022, "HSE06": 0.019, "PBEsol": 0.025}, "r2SCAN": {"without_the_guest": {"stacking": "hexagonal", "neighbours_ang": "3 As at 2.656, 1 As at 2.662"}, "neighbours_ang": "4 As at 2.644", "move_off_the_site_ang": 0.01, "bader_charge_e": 0.6, "gap_on_a_mesh_that_misses_the_band_edges_eV": 1.14}}, {"height_ang": -3.11, "segregation_energy_eV": {"r2SCAN": 0.003, "HSE06": 0.0, "PBEsol": 0.006}, "r2SCAN": {"without_the_guest": {"stacking": "hexagonal", "neighbours_ang": "3 As at 2.656, 1 As at 2.663"}, "neighbours_ang": "3 As at 2.642, 1 As at 2.646", "move_off_the_site_ang": 0.01, "bader_charge_e": 0.6, "gap_on_a_mesh_that_misses_the_band_edges_eV": 1.16}}, {"height_ang": 3.99, "segregation_energy_eV": {"r2SCAN": 0.034}, "r2SCAN": {"without_the_guest": {"stacking": "cubic", "neighbours_ang": "4 As at 2.654"}, "neighbours_ang": "4 As at 2.640", "move_off_the_site_ang": 0.01, "bader_charge_e": 0.6, "gap_on_a_mesh_that_misses_the_band_edges_eV": 1.15}}, {"height_ang": 11.07, "segregation_energy_eV": {"r2SCAN": 0.028}, "r2SCAN": {"without_the_guest": {"stacking": "cubic", "neighbours_ang": "4 As at 2.654"}, "neighbours_ang": "4 As at 2.639", "move_off_the_site_ang": 0.0, "bader_charge_e": 0.6, "gap_on_a_mesh_that_misses_the_band_edges_eV": 1.2}}, {"height_ang": -13.73, "role": "the reference", "stands_at_eV": 0.0, "r2SCAN": {"without_the_guest": {"stacking": "cubic", "neighbours_ang": "4 As at 2.654"}, "neighbours_ang": "4 As at 2.639", "move_off_the_site_ang": 0.01, "bader_charge_e": 0.6, "gap_on_a_mesh_that_misses_the_band_edges_eV": 1.23}}], "clean_fault_r2SCAN": {"energy_mJ_per_m2": 27.8, "expansion_along_the_normal_ang": 0.015, "volume_for_each_site_ang3": 28.82}, "perfect_crystal_r2SCAN": {"space_group": "F-43m (216)", "unstrained_cell_to_which_the_indices_refer": {"a_ang": 6.131, "b_ang": 6.131, "c_ang": 6.131, "alpha": 90.0, "beta": 90.0, "gamma": 90.0}, "bulk_modulus_at_fixed_shape_and_sites_GPa": 59, "unstrained_gap_on_its_own_denser_mesh_eV": 0.04}, "structures_r2SCAN": {"about": "The atoms are those nearest the guest, in Å from it, with z along the fault's normal.", "cell_ang": [[13.006, -7.509, 0.0], [0.0, 15.018, 0.0], [0.0, 0.0, 28.333]], "at_a_height_of_0.44_ang": ["Cd 0.000 0.000 0.000", "As -2.151 -1.244 -0.898", "As 0.004 0.000 2.644", "As 0.003 2.487 -0.898", "As 2.156 -1.244 -0.898", "In -2.136 -1.236 3.534", "In 0.005 2.471 3.534", "In 2.145 -1.235 3.534", "In -4.316 -0.032 -0.037", "In -2.130 3.754 -0.037", "In -2.183 -3.725 -0.037", "In 2.135 3.754 -0.037", "In 4.320 -0.032 -0.038", "In 2.188 -3.725 -0.038", "In -2.173 -1.257 -3.530", "In 0.004 2.513 -3.531", "In 2.180 -1.257 -3.531", "As 0.004 0.000 -4.429"], "at_the_reference": ["Cd 0.000 0.000 0.000", "As -2.150 1.244 -0.884", "As 0.006 0.000 2.639", "As 0.005 -2.486 -0.883", "As 2.156 1.241 -0.883", "In -2.133 -1.235 3.532", "In 0.006 2.470 3.532", "In 2.145 -1.235 3.532", "In -4.314 0.028 -0.027", "In -2.129 -3.754 -0.027", "In -2.178 3.726 -0.027", "In -2.177 1.260 -3.510", "In 2.189 3.724 -0.027", "In 0.006 -2.520 -3.509", "In 2.140 -3.753 -0.027", "In 2.188 1.260 -3.509", "In 4.323 0.028 -0.027"]}, "run_times": ["r²SCAN relaxation of the perfect crystal, in VASP (2 atoms): 139 s on 16 vCPUs (AMD EPYC).", "r²SCAN relaxation of a fault, with single points of it and of the perfect crystal, in VASP, 2 runs (16 to 28 atoms): 176 to 426 s each on 32 vCPUs (AMD EPYC).", "a search of a guest's sites and forms on the learned potential PET-MAD (192 atoms): 90 s on 16 vCPUs (AMD EPYC).", "r²SCAN runs of the wide cell without a guest, in VASP, 2 runs (192 atoms): 748 to 2,440 s each on 32 vCPUs (AMD EPYC).", "r²SCAN relaxation and single point of a guest at one site, in VASP, 5 runs (192 atoms): 2,331 to 9,852 s each on 32 vCPUs (AMD EPYC).", "HSE06 single points on r²SCAN's structures, in VASP, 3 runs (192 atoms): 3,138 to 3,762 s each on 32 vCPUs (AMD EPYC).", "PBEsol search for the perfect crystal's volume, in VASP (2 atoms): 15 s on 16 vCPUs (AMD EPYC).", "PBEsol single points on r²SCAN's structures, in VASP, 3 runs (192 atoms): 389 to 469 s each on 32 vCPUs (AMD EPYC)."]}